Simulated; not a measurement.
{"formula": "LiAl(IO3)4", "space_group": "P-1", "property": "effective masses", "method": {"name": "r²SCAN+rVV10 without spin–orbit coupling or phonons, as the bare bands' conductivity masses, averaged over each edge's carriers at 300 K", "program": "The DFT code and BoltzTraP2 26.3.1", "known_error": "We have no test on bands as narrow as its holes', whose masses depend strongly on the functional, and whose real carriers often hop as small polarons, while in our tests the electrons' masses of 12 semiconductors were 8% off HSE06's."}, "notes": ["A carrier's mass is the harmonic mean over directions.", "The distance to the next band is the least at one k-point, among the states within 0.1 eV of the edge.", "Spin–orbit coupling on its heavy atoms can change the masses markedly.", "Coordinates of k are in the reciprocal axes of the conventional cell.", "The remaining notes are on the crystal's structure and ground state.", "The gap in r²SCAN+rVV10 is typically 20 to 30% too narrow, by our tests."], "structure": {"cell": {"a": 4.766, "b": 6.23, "c": 8.278, "alpha": 85.79, "beta": 90, "gamma": 88.24}, "sites": [["Li", "1a", 0, 0, 0], ["Al", "1c", 0, 0.5, 0], ["I", "2i", 0.0043, 0.7882, 0.6619], ["I", "2i", 0.494, 0.7206, 0.2486], ["O", "2i", 0.1394, 0.7376, 0.872], ["O", "2i", 0.1912, 0.0384, 0.6173], ["O", "2i", 0.233, 0.2861, 0.9051], ["O", "2i", 0.2514, 0.6094, 0.5692], ["O", "2i", 0.2658, 0.5192, 0.1679], ["O", "2i", 0.3037, 0.9589, 0.1697]], "relaxed_in": "r²SCAN+rVV10", "starting_structure": "a guess, made by putting other elements into another crystal's structure, and relaxing or resizing it with learned potentials"}, "values": {"electron_mass_mₑ": 1.3, "electron_masses_by_direction_mₑ": {"at 13° from [111]": 0.9, "at 11° from [11−1]": 1.3, "at 20° from the normal to the bc plane": 2.2}, "electron_mass_within_layers_mₑ": 1.4, "electron_density_of_states_mass_mₑ": 2.0, "effective_density_of_conduction_states_at_300_K_per_cm3": 7.1e+19, "conduction_bottom_at": "near k = (−0.04, 0.16, 0.43)", "distance_to_the_next_conduction_band_eV": 0.24, "hole_mass_mₑ": 4.4, "hole_masses_by_direction_mₑ": {"at 26° from the normal to the bc plane": 3.2, "at 20° from c": 4.8, "at 18° from b": 6.0}, "hole_mass_within_layers_mₑ": 4.3, "hole_density_of_states_mass_mₑ": 6.0, "effective_density_of_valence_states_at_300_K_per_cm3": 3.7e+20, "valence_top_at": "near k = (−0.43, 0.49, 0.37)", "distance_to_the_next_valence_band_eV": 0.07}, "ground_state": {"method": "r²SCAN+rVV10", "program": "dft", "energy_above_hull_meV_per_atom": 0, "magnetic_order": "none"}, "run_times": {"this_property": ["r²SCAN+rVV10 single point with band energies, 5 runs (18 atoms, 40 k-points): from 11 s (bands at 122 k-points) to 32 s (bands at 320 k-points) on 16 vCPUs, summing to 81 s.", "r²SCAN+rVV10 single point with band energies (18 atoms, 40 k-points, bands at 2 k-points): 15 s on 4 vCPUs (AMD EPYC).", "BoltzTraP2, band interpolation and Boltzmann transport (18 atoms, 6 bands, 621 irreducible k-points): 10 s on 4 vCPUs (AMD EPYC).", "Together these used 23 vCPU-minutes."]}}